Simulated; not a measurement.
{"property": "migration barrier, by several methods", "host": "RbF", "host_structure": "rock-salt", "defect": "vacancy of Rb", "charge": -1, "unpaired_electrons": 0, "definition": "One hop of an atom of Rb into the fully charged vacancy, over the shortest distance between two sites of that element (in r²SCAN's perfect crystal, 3.99 Å), counted from the lower of its two ends. It had one elastic band, and no other path or form was sought, so it needn't be the barrier to long-range diffusion. That charge needn't be the stable one.", "in_every_method": "The structures are r²SCAN's, in fixed supercells on the host's r²SCAN lattice, and the other methods' values are at those. A method shares the doubts of those that it builds on. There is no zero-point, thermal or spin–orbit term, and the two functionals have no added dispersion term. The supercells have no spin polarisation. A charged cell has a uniform background, and no correction, which would nearly cancel in a barrier.", "check_against_measurements": "The measured barriers were in cubic halides, LiH, MgO and SrTiO₃, and all but one were under 1 eV, so they say little of other oxides, nitrides or higher charges, whose errors may be several times as large.", "methods": [{"method": "r²SCAN", "program": "dft", "how": "Plane-wave PAW DFT at 520 eV, in 216 sites. The structures were relaxed with Γ alone, and the value is from single points with one mean-value k-point.", "known_error": "It missed 18 measured barriers of vacancies in simple salts and oxides by 0.10 eV on average (at worst 0.34 too low).", "barrier_eV": 0.69, "energies_of_the_band's_images_as_relaxed_eV": [0.0, 0.12, 0.47, 0.69, 0.48, 0.12, 0.0]}, {"method": "HSE06", "program": "dft", "how": "r²SCAN's value, plus the change from r²SCAN to HSE06 in self-consistent single points, in 64 sites at 520 eV with one mean-value k-point.", "known_error": "It missed 18 measured barriers of vacancies in simple salts and oxides by 0.12 eV on average (at worst 0.38 too low).", "barrier_eV": 0.7}, {"method": "RPA+ on r²SCAN's orbitals", "program": "dft", "how": "r²SCAN's value, plus the change from r²SCAN to exact exchange with random-phase correlation and a local short-range correction, evaluated once on r²SCAN's orbitals. That is for the whole cell of 64 sites at 500 eV, without the cores' correlation, at the one k-point (½, ½, 0).", "known_error": "It missed 18 measured barriers of vacancies in simple salts and oxides by 0.09 eV on average (at worst 0.33 too low). Another k-point moved its change by up to 0.24 eV in a test with a small gap, and by 0.03 or less in four others.", "barrier_eV": 0.75, "each_run_with_its_scf": ["9.9 minutes on 32 vCPUs, with 14 GiB", "9.7 minutes on 32 vCPUs, with 14 GiB"]}, {"method": "RPA+ on HSE06's orbitals", "program": "dft", "how": "HSE06's value, plus the change from HSE06 to exact exchange with random-phase correlation and a local short-range correction, evaluated once on HSE06's orbitals. That is for the whole cell of 64 sites at 500 eV, without the cores' correlation, at the one k-point (½, ½, 0).", "known_error": "It missed 18 measured barriers of vacancies in simple salts and oxides by 0.09 eV on average (at worst 0.34 too low). Other k-points moved its change by up to 0.05 eV in five hops in Si and Ge.", "barrier_eV": 0.75, "each_run_with_its_scf": ["12.7 minutes on 32 vCPUs, with 18 GiB", "11.4 minutes on 32 vCPUs, with 18 GiB"]}, {"method": "CCSD(T) embedded in RPA+", "program": "dft", "how": "The value in RPA+ on HSE06's orbitals, plus the change when coupled cluster with singles, doubles and perturbative triples replaces it for 64 electrons on and around 1 Rb and 7 F, in the same cell and at the same k-point. It keeps about 8 to 11 virtual natural orbitals for each occupied one, with an MP2 correction for more. The rest of the crystal stays in RPA+.", "known_error": "It missed 18 measured barriers of vacancies in simple salts and oxides by 0.09 eV on average (at worst 0.34 too low). A larger region or more virtual orbitals moved it by up to 0.03 eV in five simple closed-shell hops.", "barrier_eV": 0.74, "each_run_with_its_scf_and_rpa": ["53.4 minutes on 32 vCPUs, with 38 GiB", "49.4 minutes on 32 vCPUs, with 38 GiB"]}], "warnings_in_those_runs": {"correlation_precision": "With these settings, the correlated method runs partly below double precision."}, "structures": {"about": "r²SCAN's places in the smaller cell, in Å, of the atoms near the change, at the minimum and then at the saddle, where like atoms are paired by nearness. A star marks CCSD(T)'s region.", "unit_cell_ang": [[5.639, 0.0, 0.0], [0.0, 5.639, 0.0], [0.0, 0.0, 5.639]], "supercell_ang": [[11.278, 0.0, 0.0], [0.0, 11.278, 0.0], [0.0, 0.0, 11.278]], "atoms": ["Rb* 0.00 0.00 0.00 → -1.34 0.30 1.34", "F* 0.23 0.00 2.75 → 0.43 0.00 3.11", "F* -2.75 0.00 -0.23 → -3.11 0.00 -0.43", "F* 0.08 -2.83 -0.08 → -0.05 -2.92 0.05", "F* 0.08 2.83 -0.08 → -0.11 2.79 0.11", "F* 2.89 0.00 -0.09 → 2.91 -0.01 -0.03", "F* 0.09 0.00 -2.89 → 0.03 -0.01 -2.91", "F* -2.75 2.97 2.75 → -2.57 2.79 2.56"]}, "run_times": ["r²SCAN relaxation of the crystal, in the DFT code (8 atoms): 10 s on 16 vCPUs (AMD EPYC).", "r²SCAN relaxation, in the DFT code, 4 runs (63 to 215 atoms): 13 to 66 s each on 16 vCPUs (AMD EPYC).", "r²SCAN elastic band, in the DFT code, 2 runs (63 to 215 atoms): 40 to 187 s each on 32 vCPUs (AMD EPYC).", "r²SCAN single point, in the DFT code, 4 runs (63 to 215 atoms): 8 to 74 s each on 16 vCPUs (AMD EPYC).", "HSE06 single point, in the DFT code, 2 runs (63 atoms): 41 to 45 s each on 16 vCPUs (AMD EPYC).", "RPA+ single point on r²SCAN's orbitals, in the DFT code, 2 runs (63 atoms): 582 to 595 s each on 32 vCPUs (AMD EPYC).", "RPA+ single point on HSE06's orbitals, in the DFT code, 2 runs (63 atoms): 684 to 763 s each on 32 vCPUs (AMD EPYC).", "CCSD(T) within RPA+ single point on HSE06's orbitals, in the DFT code, 2 runs (63 atoms): 2,962 to 3,206 s each on 32 vCPUs (AMD EPYC)."]}